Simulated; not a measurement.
{"material": "Pm-3m ScRh₃(110) on P-4m2 InGaP₂(100) [zincblende (110)]", "family": "metals on semiconductors and insulators", "design": {"substrate": "InGaP2", "film": "ScRh3", "fit": 1}, "method": "One abrupt interface between two stoichiometric slabs in vacuum, at 0 K, with the film strained to the substrate. Indices are on the axes of each space group's standard setting. Each crystal was relaxed beforehand in r²SCAN+rVV10 in VASP. The learned potential PET-MAD ranked its faces and endings, and with D3 chose the arrangement, and but for magnetic metals and some other magnets set the film's thinning and inner displacements and each slab's far face, which DFT holds as they are. r²SCAN+rVV10 in our DFT code (PAW, 480 eV, dipole correction) relaxed up to 6 Å on each side of the interface, and the same atoms of each slab alone, for up to three pairs of endings. The values are those of the pair with the highest work of separation less the cost of its two cuts, which is the potential's less what the bare slabs gain in DFT. Band edges are those of the unstrained bulk crystals in HSE06, plus any spin–orbit shift from r²SCAN in VASP, lined up by the atoms' potentials in each slab's middle, and followed to the interface along any field there.", "check_against_measurements": {"summary": "The barriers were compared with published measurements on 249 pairs, whatever face was measured and with a pair's two barriers related by its measured gap, and were 0.45 eV off for electrons and 0.53 for holes (root mean square), with the largest misses on wide gaps. Their differences between two substrates under one metal beat predicting none, though for electrons only narrowly without the gaps of over 5 eV, but those between two metals on one substrate didn't: they were 0.44 eV off against 0.38, though 70% of those measured at 0.2 eV or more had the right sign. The works were compared with those of 62 pairs, mostly from liquid drops on ceramics or glass and then raised by 28% (the median by which the solid metals' calculated surface energies exceed their liquids' measured surface tensions), and were 0.76 J/m² too high on average, most of all on nitrides, SiC and diamond, and their differences were worse than predicting none (1.04 against 0.54 J/m²). The dipole is unchecked. Where two metals' barriers were calculated to differ by 0.65 eV or more, the measured difference was typically a third of that, so a ranking of metals is the calculation's, and may not hold in real contacts. The 25 electron barriers that were calculated at 0.6 eV or less, with 1.5 eV or more for holes, were 0.5 eV too low on average. About a fifth of the library was added after this comparison: most of its magnets, ordered alloys and semimetals, every crystal of over 24 atoms, and those with Pr, Nd or a noble gas. Eleven electron barriers with those metals, seven of them Cr's, were then 0.77 eV off, or 0.43 without Cr on BN, which was 2.2 eV too low. Three more were stopped unfinished.", "properties": {"electron barrier": {"bar": "missed, with an error in a change of substrate of 0.63 eV, against a bar of 0.40 and 1.31 for predicting no change", "least_change_taken_as_resolved": "0.65 eV"}, "hole barrier": {"bar": "missed, with an error in a change of substrate of 0.80 eV, against a bar of 0.40 and 1.71 for predicting no change", "least_change_taken_as_resolved": "0.8 eV"}}, "failed": {"a barrier's change between two metals on one substrate": "an error of 0.44 eV, against a bar of 0.40 and 0.38 for predicting no change", "work of separation": "an error in a change of 1.04 J/m², against a bar of 0.45 and 0.54 for predicting no change"}}, "known_limit": "Against measurements of liquid metals on crystals with a gap, this method's works of separation did worse than predicting no change. They are those of ideal, clean faces, and can be many times the measured ones, above all on diamond, SiC and nitrides.", "warnings": ["Under this face, InGaP₂'s ordered cell has planes with unlike shares of In and Ga, where a random alloy's are alike. So its bare levels and the values belong to this ordering and ending, and needn't be the alloy's.", "InGaP₂ is a small ordered cell, which stands for a crystal whose mixed atoms are usually disordered. Its gap and band edges may differ from a random one's by a few tenths of an eV.", "Nothing tests how far the two crystals would react in time, or whether this interface could be grown. Other faces, endings or oxygen contents can give very different values."], "caution": "Some of these results are doubtful; see the notes after them.", "substrate": {"formula": "InGaP2", "space_group": "P-4m2", "lattice_lengths_A": [3.985, 3.985, 5.709], "face": "(100)", "cells_in_the_ending": 1, "outer_planes_before_relaxing": "GaP, InP at 2.0 Å", "on_the_relaxed_bare_face": "each element's outermost atom lies at a depth of 0.0 Å for P, 0.7 Å for Ga and 2.1 Å for In", "hse06_gap_eV": 1.78, "r2scan_rvv10_gap_without_spin_orbit_coupling_eV": 1.39, "spin_orbit_coupling_included": true, "bare_ionisation_energy_eV": 5.76, "bare_electron_affinity_eV": 3.98}, "film": {"formula": "ScRh3", "space_group": "Pm-3m", "lattice_lengths_A": [3.891, 3.891, 3.891], "face": "(110)", "cells_in_the_ending": 1, "outer_planes_before_relaxing": "Rh₂, ScRh at 1.4 Å, Rh₂ at 2.8 Å", "on_the_relaxed_bare_face": "each element's outermost atom lies at a depth of 0.0 Å for Rh and 1.2 Å for Sc", "note": "The lattice lengths are the unstrained crystal's, and the bare levels the strained film's.", "bare_work_function_eV": 4.4}, "fit": "1 cell of ScRh₃(110) on 1 of InGaP₂(100), with [001] along [010], in 22.7 Å² and 44 atoms; the film is strained by +3.8% and +2.4% in the plane and −1.7% along its normal", "values": {"electron_barrier_eV": 1.11, "hole_barrier_eV": 0.67, "work_of_separation_J_per_m2": 3.72, "shortest_distance_across_A": 2.16, "interface_dipole_eV": -0.68}, "standard_errors": {"work_of_separation_J_per_m2": 0.09, "electron_barrier_eV": 0.12, "hole_barrier_eV": 0.12, "interface_dipole_eV": 0.29, "shortest_distance_across_A": 0.01}, "definitions": {"electron_barrier_eV": "The substrate's conduction edge less the Fermi level.", "hole_barrier_eV": "The Fermi level less the substrate's valence edge.", "work_of_separation_J_per_m2": "The energy to part the interface into two relaxed slabs, with the film still strained.", "shortest_distance_across_A": "The shortest distance between an atom of the substrate and one of the film.", "interface_dipole_eV": "How far joining raises the film's levels against the substrate's, from where a common vacuum level puts them.", "standard_errors": "Rough allowances for tied endings, a field in a slab, charge in r²SCAN's bands or a semimetal's gap on the k-mesh. They aren't statistical, and leave out the method's own error."}, "search": ["the learned potential PET-MAD, with D3's dispersion, relaxed 32 placings of 4 pairs of endings, and has a work of separation of 3.68 J/m² for this one", "InGaP₂ ends, before relaxing and in one cell of its face, in GaP, InP at 2.0 Å", "ScRh₃ ends, before relaxing and in one cell of its face, in Rh₂, ScRh at 1.4 Å, Rh₂ at 2.8 Å", "InGaP₂'s indices are on its ordered cell's axes, and its (100) is the (110) face of its parent zincblende"], "other_endings": ["in the same DFT with InGaP₂ ending in InP, GaP at 2.0 Å, which ranks 0.08 J/m² behind: electron barrier 0.87 eV, hole barrier 0.91 eV, dipole −0.10 eV and work of separation 3.63 J/m², with a bare ionisation energy of 5.42 eV for InGaP₂ and Rh–P nearest across (its joined cell's furthest atom, of In, moved 0.82 Å; less sure, for the start of a reaction or of mixing)", "in the same DFT with ScRh₃ ending in ScRh, Rh₂ at 1.4 Å, ScRh at 2.8 Å, which ranks 0.18 J/m² behind: electron barrier 1.08 eV, hole barrier 0.70 eV, dipole −1.24 eV and work of separation 3.54 J/m², with a bare work function of 3.83 eV for ScRh₃ and Rh–P nearest across (its joined cell's furthest atom, of P, moved 2.54 Å; less sure, for a rearranged joined cell and the start of a reaction or of mixing)", "another pair of endings ties with the first, in this ranking or in the potential's alone, so its values could have come first"], "bonding": "shortest distance across 2.16 Å (Rh–P, the film's atom first); contacts within 1.17 times their covalent radii and 0.7 Å of both atoms' shortest: Rh–P 22.0 per nm² at 2.16–2.51 Å, Rh–Ga 17.6 per nm² at 2.59–2.84 Å, Rh–In 4.4 per nm² at 2.74 Å, Sc–Ga 4.4 per nm² at 2.81 Å", "structure": {"cell_A": [[3.985, 0.0, 0.0], [0.0, 5.709, 0.0], [0.0, 0.0, 50.4]], "symbols": "In P Ga P In P Ga P In P Ga P In P Ga P In P Ga P In P Ga P Sc Rh Rh Rh Sc Rh Rh Rh Sc Rh Rh Rh Sc Rh Rh Rh Sc Rh Rh Rh", "substrate_atoms": 24, "positions_from_the_learned_potential_A": [[3.98, 5.31, 8.09], [1.99, 3.95, 7.52], [1.99, 2.84, 9.63], [0.0, 1.53, 9.66], [0.0, 5.7, 11.7], [1.99, 4.13, 11.66], [1.99, 2.85, 13.66], [0.0, 1.55, 13.66], [0.0, 0.0, 15.66], [1.99, 4.16, 15.66], [1.99, 2.85, 17.65], [0.0, 1.55, 17.65], [0.0, 0.0, 19.64], [1.99, 4.16, 19.64], [1.99, 2.85, 21.63], [0.0, 1.55, 21.63], [0.0, 0.0, 23.63], [1.99, 4.16, 23.63], [2.0, 2.81, 25.55], [0.0, 1.54, 25.67], [0.0, 0.07, 27.74], [2.0, 4.29, 27.33], [2.0, 3.86, 29.58], [1.97, 1.26, 30.11], [1.99, 4.13, 42.88], [1.99, 1.28, 42.84], [3.98, 2.69, 41.68], [3.98, 5.57, 41.68], [1.98, 1.28, 40.27], [1.99, 4.13, 40.34], [3.98, 5.56, 38.98], [3.98, 2.71, 38.98], [1.99, 4.13, 37.62], [1.99, 1.28, 37.62], [3.98, 2.71, 36.27], [3.98, 5.56, 36.27], [1.98, 1.29, 35.0], [1.99, 4.14, 34.93], [3.98, 5.6, 33.57], [3.98, 2.7, 33.57], [1.98, 4.18, 32.32], [1.99, 1.29, 32.3], [0.01, 2.66, 30.73], [3.96, 5.66, 30.49]], "relaxed_positions_A": [[3.98, 5.31, 8.09], [1.99, 3.95, 7.52], [1.99, 2.84, 9.63], [0.0, 1.53, 9.66], [0.0, 5.7, 11.7], [1.99, 4.13, 11.66], [1.99, 2.85, 13.66], [0.0, 1.55, 13.66], [0.0, 0.0, 15.66], [1.99, 4.16, 15.66], [1.99, 2.85, 17.65], [0.0, 1.55, 17.65], [0.0, 0.0, 19.64], [1.99, 4.16, 19.64], [1.99, 2.85, 21.63], [0.0, 1.55, 21.63], [0.0, 0.0, 23.63], [1.99, 4.16, 23.63], [1.99, 2.8, 25.54], [-0.0, 1.53, 25.69], [-0.0, 0.03, 27.75], [1.99, 4.25, 27.36], [2.0, 3.8, 29.62], [1.98, 1.16, 30.29], [2.0, 4.15, 42.97], [2.0, 1.29, 42.94], [3.99, 2.71, 41.78], [3.99, 5.59, 41.78], [1.99, 1.3, 40.37], [2.0, 4.15, 40.43], [3.98, 5.57, 39.08], [3.99, 2.72, 39.08], [1.99, 4.15, 37.72], [1.99, 1.3, 37.72], [3.98, 2.73, 36.37], [3.99, 5.58, 36.37], [1.99, 1.3, 35.11], [1.99, 4.15, 35.04], [3.99, 5.62, 33.66], [3.99, 2.74, 33.66], [1.99, 4.19, 32.41], [2.0, 1.33, 32.45], [0.01, 2.58, 30.75], [3.97, 5.61, 30.49]], "largest_force_eV_per_A": 0.025}, "notes_on_the_results": {"warnings": ["The joined cell has rearranged, moving an atom of P in InGaP₂ by 2.1 Å, and another search could end elsewhere.", "The crystals have begun to react or mix, and the values include that. These atoms have lost at least half of their shortest bonds to their own crystal, and are bonded to the other: 1 P of InGaP₂ (from Ga to Rh)."]}, "run_times": ["structure search with the learned potential PET-MAD and D3 (44 atoms): 222 s on 16 vCPUs (AMD EPYC).", "r²SCAN+rVV10 potentials and edges of a bulk crystal in our DFT code (4 atoms): 5 s on 16 vCPUs (AMD EPYC).", "HSE06 band edges of a bulk crystal in our DFT code (4 atoms): 8 s on 16 vCPUs (AMD EPYC).", "r²SCAN+rVV10 relaxation of a slab in our DFT code, 7 runs (20 to 44 atoms): 31 to 193 s each on 16 vCPUs (Intel Xeon).", "r²SCAN+rVV10 single point of a slab in our DFT code, 7 runs (20 to 44 atoms): 31 to 151 s each on 16 vCPUs (Intel Xeon)."]}